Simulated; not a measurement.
{"property": "nucleation of a metal on a surface: a small cluster, flat against heaped", "metal": "Ru", "atoms": 2, "substrate": "α-cristobalite SiO₂(101) with 4.9 NH₂ per nm²", "series": ["Ru clusters on α-cristobalite SiO₂(101) with 4.9 NH₂ per nm², by the number of atoms", "Clusters of 2 atoms on α-cristobalite SiO₂(101) with 4.9 NH₂ per nm², by the metal", "Clusters of 2 Ru atoms, by the substrate"], "slab": "The slab was cut from the bulk crystal, with two sheets of tetrahedra. Its lowest layers are held at the bulk's places, and their cut bonds are capped with H. Its top was annealed with the learned potential PET-MAD-S 1.6, and r²SCAN+rVV10 then chose among several forms. Its cell has 120 atoms. Its top sheet keeps the crystal's tilts. So a structure in which the slab's atoms have moved far can count some of that gain as binding.", "method": "Plane-wave PAW DFT, with a dipole correction, a 2×2 k-mesh and 0.03 eV of Gaussian smearing, from which the energies are extrapolated to none. r²SCAN+rVV10 (cutoff 570 eV) chose the structures. PBEsol (510 eV) and rev-vdW-DF2 (510 eV) relaxed those again wherever they give a value, with no wider search. All are on r²SCAN+rVV10's lattice. HSE06+D3(BJ) (510 eV) gives single points on r²SCAN+rVV10's structures. In the DFT code each final energy had a search for lower electronic states with collinear spins, which doesn't try every magnetic order. There is no spin–orbit, zero-point or thermal term, and no vibrations were calculated. The free atom is in each method's lowest state, which needn't be the real atom's.", "search": "The learned potentials PET-MAD-S v1.6.0 and PET-OMat-S v1.0.0 (with D3) and a third one relaxed 406 random, grown and altered starts, some of them as deep as the lone adatom, and any that split or came within 4.3 Å of its periodic image was dropped. r²SCAN+rVV10 at 450 eV on a 1×1 k-mesh shifted off Γ began to relax 34 of their low structures, and went on with 10, of which 5 had the full settings. A potential also chose some of the relaxations' steps, but every structure here ends on DFT's own forces (at most 0.06 eV/Å, or 0.08 in the other relaxed methods).", "definitions": "A cluster is heaped if an atom sits on top of others, or stands over 1.2 Å above one and clearly further from the slab, so an upright one counts. Any other is called flat, and can be tilted, puckered or even three-dimensional. Either may be a saddle. One under which a bond of the slab has parted counts apart, as reacted. Reactions, alloying and defects weren't searched for. But for their difference, the energies are of the lower of flat and heaped, and a positive binding is a gain.", "known_errors": "This method missed our own marks against measurements. In r²SCAN+rVV10, dimers' binding on metals had a median error of 47% (0.09 eV; always guessing the measured median gives 34%), too strong in 6 of 14, with the right sign in 10 of 11 changes over 0.1 eV. Lone atoms' binding, nearly all on metals, had a median error of 26% (0.53 eV; always guessing the measured median gives 15%), too strong in 21 of 26, with the right sign in 48 of 62 changes over 0.1 eV. Whether the flat cluster of six is the lower gave the observed wetting in 50 of 59 pairs, and wrongly said 'wets' in 9 and 'does not wet' in 0, while guessing that metals alone are wetted gets 50. No nitride, silica or passivated face was among these. A search of twice the effort from another seed, on 25 random pairs of this sort, ended over 0.1 eV lower for 8 of 129 structures and as much higher for 1 (by at most 1.2 eV, or 11% of that one's binding against free atoms). It found 6 forms that the first hadn't, and missed 3. With a denser mesh (and a metal one layer thicker) or a wider sheet, the binding per atom of 12 clusters of four against free atoms moved by at most 0.09 eV (2%). Heaped less flat moved by at most 0.11 eV (10% of its mean size), but for one case whose new search missed the lowest heap, by 2.0 eV.", "doubts": ["Some of these results are doubtful; see the notes after them."], "energies_eV": {"heaped less flat, for the whole cluster (positive if flat is lower)": {"r²SCAN+rVV10": 0.28, "PBEsol": 0.62, "rev-vdW-DF2": 0.27, "HSE06+D3(BJ)": 0.26}, "binding per atom, against lone adatoms": {"r²SCAN+rVV10": 0.78, "PBEsol": 0.38, "rev-vdW-DF2": 0.55, "HSE06+D3(BJ)": 0.65}, "binding of the last atom, against a lone adatom": {"r²SCAN+rVV10": 1.55, "PBEsol": 0.76, "rev-vdW-DF2": 1.1, "HSE06+D3(BJ)": 1.3}, "energy per atom over the bulk metal": {"r²SCAN+rVV10": 4.07, "PBEsol": 4.27, "rev-vdW-DF2": 4.18}, "binding per atom, against free atoms": {"r²SCAN+rVV10": 2.6, "PBEsol": 3.5, "rev-vdW-DF2": 2.98, "HSE06+D3(BJ)": 2.2}}, "agreement_on_the_sign": {"heaped less flat, for the whole cluster (positive if flat is lower)": "all 4 methods agree", "binding per atom, against lone adatoms": "all 4 methods agree"}, "reacted_over_the_lowest_intact_in_r²SCAN+rVV10_eV": -0.71, "structures_in_r²SCAN+rVV10": {"surface_cell_ang": [[12.86, 0.0], [-2.05, 12.69]], "flat": {"shape": "a line", "raised_atoms": 0, "distances_between_neighbours_ang": [2.25], "each_atom's_nearest_in_the_slab_ang": ["N 2.10, N 2.17, Si 2.39", "N 2.25"], "heights_over_the_clean_slab's_highest_atom_but_H_ang": [0.16, 0.46], "largest_move_of_a_slab_atom_but_H_ang": 1.53, "bader_charge_e": 0.01, "atoms'_Hirshfeld_moments_muB": [1.3, 2.6], "moment_of_the_cell_muB": 4.0, "highest_filled_and_lowest_empty_level_on_the_mesh_from_the_vacuum_eV": [-3.0, -2.11], "binding_within_the_cluster_lifted_off_and_frozen_eV": 2.83, "binding_of_that_frozen_cluster_to_the_slab_eV": 2.38, "distance_to_its_periodic_image_ang": 10.8, "atoms_from_its_middle_ang": ["Ru 0.53 -0.98 -0.15", "Ru -0.53 0.98 0.15"], "nearest_slab_atoms_ang": ["N -1.27 -2.05 -0.30", "N 2.54 -0.15 -0.22", "N -1.30 3.06 -0.24", "Si -0.91 -1.41 -2.00", "H 2.52 0.59 0.48", "H -2.32 2.95 -0.17", "H 2.15 -3.10 -0.48", "H -1.19 -3.06 -0.19", "H -2.06 -1.71 0.22", "H 3.25 -0.83 0.06", "H -0.98 3.67 0.49", "O -0.06 -2.73 -2.54", "O -0.42 -0.22 -3.10", "Si 2.84 0.47 -1.84", "O 1.62 1.39 -2.31", "O -0.72 2.41 -2.87", "Si -0.91 3.64 -1.85"]}, "heaped": {"shape": "a line", "raised_atoms": 1, "distances_between_neighbours_ang": [2.18], "each_atom's_nearest_in_the_slab_ang": ["H 2.78, H 2.98, H 3.08", "N 2.16, N 2.16"], "heights_over_the_clean_slab's_highest_atom_but_H_ang": [2.28, 0.24], "largest_move_of_a_slab_atom_but_H_ang": 0.5, "bader_charge_e": -0.1, "atoms'_Hirshfeld_moments_muB": [2.6, 1.4], "moment_of_the_cell_muB": 4.0, "highest_filled_and_lowest_empty_level_on_the_mesh_from_the_vacuum_eV": [-3.31, -2.02], "binding_within_the_cluster_lifted_off_and_frozen_eV": 2.83, "binding_of_that_frozen_cluster_to_the_slab_eV": 2.1, "distance_to_its_periodic_image_ang": 12.3, "atoms_from_its_middle_ang": ["Ru 0.38 -0.05 1.02", "Ru -0.38 0.05 -1.02"], "nearest_slab_atoms_ang": ["N -0.62 2.20 -1.14", "N -0.27 -2.05 -1.46", "H 0.62 -2.31 -1.05", "H -0.01 2.54 -0.40", "H -1.59 2.38 -0.89", "H -0.99 -2.54 -0.93", "H 2.44 -0.80 -0.70", "O -0.05 1.45 -3.78", "Si -0.24 2.71 -2.76", "Si -0.35 -2.38 -3.18", "O 0.24 -1.16 -4.04"]}, "reacted": {"shape": "a line", "distances_between_neighbours_ang": [2.65], "each_atom's_nearest_in_the_slab_ang": ["N 1.93, N 2.10, O 2.22", "H 1.57, N 1.94, Si 2.22"], "heights_over_the_clean_slab's_highest_atom_but_H_ang": [-0.61, -0.21], "slab_bonds_parted": {"H–N": 1, "N–Si": 1}, "largest_move_of_a_slab_atom_but_H_ang": 1.81, "bader_charge_e": 0.41, "atoms'_Hirshfeld_moments_muB": [0.0, 0.0], "moment_of_the_cell_muB": 0.0, "highest_filled_and_lowest_empty_level_on_the_mesh_from_the_vacuum_eV": [-2.95, -1.18], "distance_to_its_periodic_image_ang": 10.7, "atoms_from_its_middle_ang": ["Ru 0.86 -0.99 -0.20", "Ru -0.86 0.99 0.20"], "nearest_slab_atoms_ang": ["H -2.18 0.52 0.91", "N -0.15 -0.41 1.34", "N 2.31 0.29 0.60", "Si -1.50 -0.31 -1.48", "O -0.76 -1.87 -1.45", "N 2.21 -2.86 -0.06", "N -1.73 3.13 0.21", "Si 2.11 0.92 -1.05", "H -0.82 -1.13 1.64", "H 1.84 0.71 1.41", "O 0.85 1.93 -1.46", "H 1.76 -3.32 0.72", "O 2.46 -0.15 -2.26", "H -2.73 3.00 0.34", "H -1.37 3.58 1.05", "H 3.25 -0.02 0.87", "H 3.17 -2.65 0.23", "Si -0.25 1.84 -2.69", "O -0.94 0.39 -2.91", "Si 2.14 -3.75 -1.57", "O -1.30 3.06 -2.45"]}}, "states_in_HSE06+D3(BJ)": {"flat": {"moment_of_the_cell_muB": 4.0, "highest_filled_and_lowest_empty_level_on_the_mesh_from_the_vacuum_eV": [-3.35, -1.62]}, "heaped": {"moment_of_the_cell_muB": 4.0, "highest_filled_and_lowest_empty_level_on_the_mesh_from_the_vacuum_eV": [-3.44, -1.65]}, "clean slab": {"band_edges_from_the_vacuum_on_a_2x2_mesh_through_Gamma_eV": [-6.7, -0.61]}, "D3's_part_of_heaped_less_flat_which_can_jump_with_coordination_eV": 0.18}, "lone_adatom": {"binding_against_the_free_atom_eV": {"r²SCAN+rVV10": 1.83, "PBEsol": 3.12, "rev-vdW-DF2": 2.43, "HSE06+D3(BJ)": 1.55}, "in_r²SCAN+rVV10": {"each_atom's_nearest_in_the_slab_ang": ["N 2.09, N 2.18, N 2.23, O 2.27, Si 2.37"], "heights_over_the_clean_slab's_highest_atom_but_H_ang": [-0.62], "largest_move_of_a_slab_atom_but_H_ang": 0.5, "bader_charge_e": 0.01, "atoms'_Hirshfeld_moments_muB": [0.0], "moment_of_the_cell_muB": 0.0, "highest_filled_and_lowest_empty_level_on_the_mesh_from_the_vacuum_eV": [-2.27, -0.69]}}, "free_atom's_unpaired_electrons": {"r²SCAN+rVV10": 4.0, "PBEsol": 4.0, "rev-vdW-DF2": 4.0, "HSE06+D3(BJ)": 4.0}, "bulk_metal_cohesive_energy_eV": {"r²SCAN+rVV10": 6.67, "PBEsol": 7.77, "rev-vdW-DF2": 7.16}, "clean_slab_in_r²SCAN+rVV10": {"band_edges_from_the_vacuum_on_a_2x2_mesh_through_Gamma_eV": [-5.94, -0.5]}, "notes_on_the_results": {"doubts": ["Under the lone adatom, a slab atom over 4.5 Å away moved by 1.7 Å, so its energy may include a change of the surface itself.", "The lone adatom lies 0.6 Å below the slab's highest atom but H, and so in the surface or a hollow of it.", "With 2 Ru a reacted structure lies lower in r²SCAN+rVV10, so the intact ones that the energies use are only metastable.", "The program questioned the state or energy of the lone adatom in HSE06+D3(BJ) (dispersion_reference_change)."]}, "run_times": ["relaxations with a learned potential, and not DFT, 6 runs (121 to 122 atoms): 1 to 18 s each on one shared H100.", "search for a cluster's structures on the learned potential PET-MAD-S v1.6.0, 2 runs (121 to 122 atoms): 546 to 707 s each on 8 vCPUs (AMD EPYC, Intel Xeon).", "search for a cluster's structures on the learned potential PET-OMat-S v1.0.0, 2 runs (121 to 122 atoms): 450 to 943 s each on 8 vCPUs (AMD EPYC, Intel Xeon).", "r²SCAN+rVV10 points of a first look at a cluster, in the DFT code, 15 runs (121 to 122 atoms): 483 to 948 s each on 8 vCPUs (AMD EPYC 9755, Intel Xeon).", "r²SCAN+rVV10 points of a first look at a cluster (first steps chosen on PET-MAD-S v1.6.0, corrected to them), in the DFT code, 8 runs (121 to 122 atoms): 376 to 906 s each on 8 vCPUs (AMD EPYC, AMD EPYC 9755, Intel Xeon).", "r²SCAN+rVV10 points of a first look at a cluster (first steps chosen on PET-OMat-S v1.0.0, corrected to them), in the DFT code, 8 runs (121 to 122 atoms): 347 to 737 s each on 8 vCPUs (AMD EPYC, AMD EPYC 9755, Intel Xeon).", "r²SCAN+rVV10 points that relax a cluster (first steps chosen on PET-OMat-S v1.0.0, corrected to them), in the DFT code, 3 runs (121 to 122 atoms): 419 to 648 s each on 8 vCPUs (AMD EPYC, AMD EPYC 9755, Intel Xeon).", "r²SCAN+rVV10 points that relax a cluster (first steps chosen on PET-MAD-S v1.6.0, corrected to them), in the DFT code, 4 runs (121 to 122 atoms): 170 to 245 s each on 8 vCPUs (AMD EPYC, AMD EPYC 9755, Intel Xeon).", "r²SCAN+rVV10 points that relax a cluster, in the DFT code, 3 runs (122 atoms): 236 to 469 s each on 8 vCPUs (AMD EPYC 9755).", "r²SCAN+rVV10 points that relax a cluster, with the search for lower states (first steps chosen on PET-OMat-S v1.0.0, corrected to them), in the DFT code, 3 runs (121 to 122 atoms): 327 to 1,452 s each on 16 vCPUs (AMD EPYC, Intel Xeon).", "r²SCAN+rVV10 points that relax a cluster, with the search for lower states, in the DFT code, 2 runs (122 atoms): 1,103 to 1,189 s each on 16 vCPUs (AMD EPYC, Intel Xeon 6975P-C).", "search for a cluster's structures at the lone adatom's depth, on the learned potential PET-MAD-S v1.6.0, 3 runs (122 atoms): 159 to 309 s each on 16 vCPUs (AMD EPYC, Intel Xeon).", "search for a cluster's structures at the lone adatom's depth, on the learned potential PET-OMat-S v1.0.0, 3 runs (122 atoms): 122 to 190 s each on 16 vCPUs (AMD EPYC, Intel Xeon).", "r²SCAN+rVV10 points of a first look at a cluster (first steps chosen on PET-MAD-S v1.6.0, corrected to them), in the DFT code, 5 runs (122 atoms): 27 to 35 s each on one H100.", "r²SCAN+rVV10 points of a first look at a cluster (first steps chosen on PET-OMat-S v1.0.0, corrected to them), in the DFT code, 6 runs (122 atoms): 27 to 39 s each on one H100.", "r²SCAN+rVV10 points that relax a cluster (first steps chosen on PET-MAD-S v1.6.0, corrected to them), in the DFT code (122 atoms): 29 s on one H100.", "r²SCAN+rVV10 points that relax a cluster (first steps chosen on PET-OMat-S v1.0.0, corrected to them), in the DFT code (122 atoms): 37 s on one H100.", "r²SCAN+rVV10 points that relax a cluster, with the search for lower states (first steps chosen on PET-MAD-S v1.6.0, corrected to them), in the DFT code (122 atoms): 54 s on one H100.", "PBEsol points that relax a cluster, with the search for lower states (first steps chosen on PET-OMat-S v1.0.0, corrected to them), in the DFT code, 2 runs (121 to 122 atoms): 246 to 583 s each on 16 vCPUs (AMD EPYC 9755, Intel Xeon).", "rev-vdW-DF2 points that relax a cluster, with the search for lower states (first steps chosen on PET-OMat-S v1.0.0, corrected to them), in the DFT code, 2 runs (121 to 122 atoms): 195 to 335 s each on 16 vCPUs (AMD EPYC).", "HSE06+D3(BJ) single point of a cluster on its slab, with the search for lower states, in the DFT code, 3 runs (121 to 122 atoms): 1,814 to 7,760 s each on 32 vCPUs (AMD EPYC 9755).", "r²SCAN+rVV10 single points of a cluster lifted off its slab, with the search for lower states, in the DFT code, 2 runs (2 atoms): 162 to 221 s each on 8 vCPUs (AMD EPYC, Intel Xeon).", "PBEsol points that relax a cluster, with the search for lower states, in the DFT code (122 atoms): 582 s on 16 vCPUs (Intel Xeon).", "rev-vdW-DF2 points that relax a cluster, with the search for lower states, in the DFT code (122 atoms): 361 s on 16 vCPUs (Intel Xeon).", "r²SCAN+rVV10 relaxation of a clean slab (120 atoms): 215 s on 16 vCPUs (AMD EPYC).", "test of whether clusters break a slab's bonds, on the learned potential PET-MAD-S v1.6.0 (124 atoms): 477 s on 4 vCPUs (AMD EPYC).", "test of whether clusters break a slab's bonds, on the learned potential PET-OMat-S v1.0.0 (124 atoms): 390 s on 4 vCPUs (AMD EPYC).", "drawing of a cluster's random starts, 14 runs (121 to 126 atoms): 2 to 5 s each on 4 vCPUs (AMD EPYC, Intel Xeon).", "r²SCAN+rVV10 points that relax a cluster, with the search for lower states (first steps chosen on PET-MAD-S v1.6.0, corrected to them), in the DFT code (121 atoms): 578 s on 16 vCPUs (Intel Xeon).", "PBEsol relaxation of a clean slab, 2 runs (120 atoms): 214 to 246 s each on 16 vCPUs (Intel Xeon).", "rev-vdW-DF2 relaxation of a clean slab, 2 runs (120 atoms): 66 to 260 s each on 16 vCPUs (AMD EPYC, Intel Xeon).", "r²SCAN+rVV10 single point of a clean slab, with the search for lower states, in the DFT code (120 atoms): 260 s on 16 vCPUs (Intel Xeon).", "r²SCAN+rVV10 states of a free atom in the DFT code (1 atoms): 60 s on 8 vCPUs (AMD EPYC).", "r²SCAN+rVV10 relaxation of a bulk metal in the DFT code (2 atoms): 21 s on 8 vCPUs (AMD EPYC).", "r²SCAN+rVV10 single point of a clean slab, for its band edges, in the DFT code (120 atoms): 12 s on 32 vCPUs (AMD EPYC).", "PBEsol single point of a clean slab, with the search for lower states, in the DFT code (120 atoms): 73 s on 16 vCPUs (AMD EPYC).", "PBEsol states of a free atom in the DFT code (1 atoms): 14 s on 8 vCPUs (AMD EPYC).", "PBEsol relaxation of a bulk metal in the DFT code (2 atoms): 10 s on 8 vCPUs (AMD EPYC).", "rev-vdW-DF2 single point of a clean slab, with the search for lower states, in the DFT code (120 atoms): 179 s on 16 vCPUs (Intel Xeon).", "rev-vdW-DF2 states of a free atom in the DFT code (1 atoms): 30 s on 8 vCPUs (AMD EPYC).", "rev-vdW-DF2 relaxation of a bulk metal in the DFT code (2 atoms): 11 s on 8 vCPUs (AMD EPYC).", "HSE06+D3(BJ) single point of a clean slab, with the search for lower states, in the DFT code (120 atoms): 1,652 s on 32 vCPUs (AMD EPYC 9755).", "HSE06+D3(BJ) states of a free atom in the DFT code (1 atoms): 48 s on 8 vCPUs (AMD EPYC).", "HSE06+D3(BJ) single point of a clean slab, for its band edges, in the DFT code (120 atoms): 156 s on 32 vCPUs (AMD EPYC 9755)."]}